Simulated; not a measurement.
{"property": "energy of slip along a plane", "host": "Re", "host_structure": "hcp", "slip": "slip by 1/3[1 -1 0 0] on (0 0 0 1)", "condition": "−3% of normal strain", "series": ["The slip by 1/3[1 -1 0 0] on (0 0 0 1) in hcp Re, by normal strain"], "definition": "It's the generalised stacking-fault energy: the excess over the perfect crystal, for each unit of area, as the crystal above a plane slips on that below. Its highest value is the unstable fault energy, and isn't a dislocation's Peierls barrier. On the straight path the atoms and the cell relax only along the normal. No atom relaxes along the vector, and the plane keeps its smallest cell, so a lower route may exist. The strain lies along the normal, with the plane's lattice held. Every functional's energy is at r²SCAN's constant normal stress, and counts the work done against that, which is most of the strain's effect, so their agreement on it says little.", "method": "r²SCAN, with plane waves and PAW, in a leaning periodic cell of 10 atoms with no vacuum, and one slip plane in its 22 Å. The learned potential PET-MAD mapped 77 shifts, up to 0.6 Å to either side of the straight path, in the unstrained neutral crystal. It found no route over 4% lower, and r²SCAN's top fell by under 2% when it was shaken and freed sideways. The plane waves faded out smoothly about a cutoff of 420 eV, with Gaussian smearing of 0.2 eV, and energies are taken to zero width. It was relaxed on 17×17×2 k-points, and its energy is on 31×31×4. The DFT code's search for lower electronic states ran on each final structure, and included magnetic ones. PBEsol, RPBE and LDA repeated the highest points and the end as single points on r²SCAN's structures, at 330, 330 and 330 eV. The structures were scaled by 0.997 for PBEsol, 1.009 for RPBE and 0.992 for LDA, which brings the pure host to that functional's own volume. There is no spin–orbit coupling, and no vibration or temperature. Neighbours are listed out to 3.34 Å, or to 1.22 times the nearest one's distance if that is more.", "known_errors": "The energy of slip hasn't been checked against measurements. Cells half as long again moved six curves' tops by 0.3% on average. A search on a wider grid, with about four times the points, found no lower unbroken path for any of 20 curves drawn at random. The effect of strain or of carriers hasn't been checked against measurements.", "geometry_r2SCAN": {"vector_in_the_printed_cells_ang": [0.0, 1.593, 0.0], "its_length_ang": 1.593, "gap_between_the_atomic_planes_ang": 2.164}, "straight_path": {"highest_energy_mJ_per_m2": {"r2SCAN": 753, "PBEsol": 832, "RPBE": 753, "LDA": 861}, "agreement": "The methods agree on the sign. They span 108, or 14% of their mean size.", "its_share_of_the_vector": 0.58, "steepest_slope_r2SCAN_GPa": 12.04, "curve_r2SCAN": {"share_of_the_vector": [0.1, 0.2, 0.3, 0.4, 0.5, 0.58, 0.6, 0.7, 0.8, 0.9, 1.0], "energy_mJ_per_m2": [73.9, 242, 433, 601, 717, 753, 751, 675, 502, 308, 219], "restoring_stress_GPa": [8.54, 12.01, 11.75, 9.31, 5.02, 0.04, -1.38, -8.38, -12.54, -9.96, 0.0], "expansion_along_the_normal_ang": [0.0, 0.01, 0.01, 0.02, 0.02, 0.03, 0.03, 0.03, 0.02, 0.01, 0.01], "shortest_distance_across_the_plane_ang": ["Re–Re 2.65", "Re–Re 2.64", "Re–Re 2.63", "Re–Re 2.63", "Re–Re 2.63", "Re–Re 2.64", "Re–Re 2.64", "Re–Re 2.64", "Re–Re 2.64", "Re–Re 2.65", "Re–Re 2.68"]}, "at_the_highest_point_r2SCAN": {"on_the_coarser_mesh_mJ_per_m2": 751, "nearest_inequivalent_atoms": [{"element": "Re", "height_ang": -5.44, "neighbours_ang": "3 Re at 2.661, 3 Re at 2.718, 6 Re at 2.759", "bader_charge_e": 0.0}, {"element": "Re", "height_ang": -3.24, "neighbours_ang": "3 Re at 2.646, 3 Re at 2.718, 6 Re at 2.759", "bader_charge_e": 0.02}, {"element": "Re", "height_ang": -1.12, "neighbours_ang": "2 Re at 2.638, 3 Re at 2.646, 6 Re at 2.759, 1 Re at 3.187", "bader_charge_e": -0.02}], "cell_ang": [[2.759, 0.0, 0.0], [1.379, 2.389, 0.0], [0.0, 0.924, 21.665]], "atoms_ang": ["Re 1.379 0.796 1.081", "Re 2.759 1.593 3.213", "Re 1.379 0.796 5.416", "Re 2.759 1.593 7.529", "Re 1.379 1.720 9.774", "Re 2.759 2.517 11.887", "Re 1.379 1.720 14.090", "Re 2.759 2.517 16.222", "Re 1.379 1.720 18.415", "Re 2.759 2.517 20.552"]}}, "energy_at_the_straight_path's_end_mJ_per_m2": {"r2SCAN": 219, "PBEsol": 242, "RPBE": 221, "LDA": 258}, "perfect_crystal_r2SCAN": {"space_group": "P6_3/mmc (194)", "unstrained_cell_to_which_the_indices_refer": {"a_ang": 2.759, "b_ang": 2.759, "c_ang": 4.461, "alpha": 90.0, "beta": 90.0, "gamma": 120.0}, "bulk_modulus_at_fixed_shape_and_sites_GPa": 387, "stress_xx_yy_zz_GPa_tension_positive": [-8.0, -8.0, -22.9], "atoms": [{"element": "Re", "neighbours_ang": "6 Re at 2.687, 6 Re at 2.759", "bader_charge_e": 0.0}]}, "run_times": ["r²SCAN relaxation of the perfect crystal, in the DFT code (2 atoms): 23 s on 8 vCPUs (AMD EPYC).", "a search of paths of slip on the learned potential PET-MAD (6 atoms): 21 s on 16 vCPUs (AMD EPYC).", "r²SCAN single points of the perfect crystal, in the DFT code (10 atoms): 73 s on 8 vCPUs (Intel Xeon).", "r²SCAN relaxations and single points along a slip, in the DFT code, 3 runs (10 atoms): 302 to 2,346 s each on 16 vCPUs (Intel Xeon, Intel Xeon 6975P-C, Intel Xeon Platinum 8488C).", "PBEsol search for the perfect crystal's volume, in the DFT code (2 atoms): 11 s on 8 vCPUs (AMD EPYC).", "PBEsol single points on r²SCAN's structures, in the DFT code (10 atoms): 130 s on 16 vCPUs (AMD EPYC).", "RPBE search for the perfect crystal's volume, in the DFT code (2 atoms): 14 s on 8 vCPUs (AMD EPYC).", "RPBE single points on r²SCAN's structures, in the DFT code (10 atoms): 150 s on 16 vCPUs (Intel Xeon 6975P-C).", "LDA search for the perfect crystal's volume, in the DFT code (2 atoms): 24 s on 8 vCPUs (Intel Xeon).", "LDA single points on r²SCAN's structures, in the DFT code (10 atoms): 161 s on 16 vCPUs (AMD EPYC 9755)."]}